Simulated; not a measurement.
{"material": "amorphous Si₄₂Y₃₀Al₂₈ oxynitride with 11% N", "family": "silicate, aluminate and oxynitride glasses", "design": {"Al": 28, "Mg": 0, "Sr": 0, "La": 0, "Y": 30, "Sc": 0, "Ta": 0, "Ti": 0, "nitrogen": 11}, "nominal_atomic_percent": {"Si": 16.02, "Y": 11.45, "Al": 10.68, "O": 55.04, "N": 6.8}, "method": "One small cell of this glass, which a learned potential quenched from the melt. r²SCAN in the DFT code relaxed the atoms without spin, in a cell whose volume the potential had set, and HSE06 was run on the result. A gap lies between a cell's highest filled and lowest empty levels at Γ, so tail and defect states count. The formation energy is from the elements' crystals and O₂ and N₂ molecules, with no correction. The quench is many orders of magnitude faster than any real melt's, and the glass has no hydrogen or pores, so a deposited film may be denser or lighter. This composition may crystallise, unmix or lose nitrogen when it is really melted.", "check_against_measurements": "None of these values has been checked against measurements.", "atoms_in_the_cell": {"Al": 8, "N": 5, "O": 42, "Si": 12, "Y": 9}, "shows_crystalline_order": false, "formation_energy_ev_per_atom": -3.047, "r2scan_gap_ev": 3.998, "hse06_gap_ev": 4.918, "relaxation": {"converged": true, "steps": 8, "energy_change_ev": -0.092, "largest_force_left_ev_per_angstrom": 0.026}, "structure_from_the_learned_potential": {"cubic_cell_side_angstrom": 9.952, "positions_angstrom": {"Al": [[0.253, 2.585, 5.966], [4.173, 5.231, 4.005], [1.23, 8.262, 6.733], [0.34, 5.53, 5.941], [5.24, 3.834, 6.065], [1.471, 6.854, 3.402], [6.291, 8.112, 6.172], [8.446, 0.396, 2.97]], "N": [[2.484, 9.024, 5.765], [2.969, 2.209, 9.412], [9.451, 8.246, 9.895], [2.058, 9.631, 0.582], [3.648, 0.56, 4.123]], "O": [[9.259, 3.952, 0.994], [8.683, 1.686, 6.282], [9.279, 5.295, 7.325], [0.046, 6.753, 4.522], [4.52, 0.06, 9.0], [6.658, 4.461, 6.904], [6.98, 2.833, 1.479], [9.686, 9.231, 3.588], [4.894, 8.022, 0.647], [7.523, 7.974, 4.471], [5.093, 7.906, 7.682], [7.549, 9.409, 1.797], [0.975, 9.347, 8.095], [4.605, 5.677, 5.643], [2.768, 8.07, 3.245], [2.027, 4.607, 0.408], [0.8, 6.323, 1.902], [3.204, 1.402, 6.872], [1.618, 6.516, 6.65], [7.435, 6.926, 1.377], [4.553, 5.656, 9.497], [5.039, 8.237, 4.82], [6.98, 8.823, 9.305], [1.892, 7.185, 9.303], [5.951, 2.187, 6.02], [3.809, 3.828, 7.278], [1.28, 1.523, 4.97], [6.968, 9.758, 6.527], [0.173, 4.061, 4.974], [9.327, 1.719, 2.245], [2.067, 2.62, 2.054], [7.387, 6.981, 6.903], [4.36, 3.665, 1.425], [8.608, 1.589, 9.587], [1.227, 3.045, 7.362], [7.218, 0.996, 4.078], [4.74, 3.607, 4.292], [4.097, 0.86, 1.537], [7.661, 5.448, 9.162], [4.981, 6.04, 2.632], [9.533, 8.61, 6.171], [2.439, 5.393, 3.646]], "Si": [[5.33, 8.622, 9.144], [9.091, 8.159, 4.7], [7.163, 1.237, 5.726], [3.569, 8.844, 4.513], [1.127, 8.644, 9.583], [8.504, 2.482, 0.96], [7.64, 5.535, 7.532], [2.762, 2.669, 7.776], [3.4, 0.633, 0.087], [7.952, 8.283, 0.634], [2.916, 3.287, 0.783], [2.651, 0.781, 5.518]], "Y": [[3.694, 6.086, 7.564], [1.827, 0.533, 2.637], [9.927, 5.748, 9.762], [3.226, 6.473, 1.036], [6.186, 4.957, 0.778], [8.684, 9.951, 8.098], [6.006, 7.943, 2.769], [5.241, 2.055, 2.905], [0.683, 4.1, 2.745]]}}, "structure_relaxed_by_dft": {"cubic_cell_side_angstrom": 9.952, "positions_angstrom": {"Al": [[0.235, 2.584, 5.989], [4.176, 5.283, 4.03], [1.212, 8.246, 6.727], [0.34, 5.521, 5.929], [5.245, 3.832, 6.065], [1.463, 6.9, 3.39], [6.245, 8.093, 6.177], [8.465, 0.367, 2.952]], "N": [[2.473, 9.012, 5.762], [2.969, 2.211, 9.435], [9.46, 8.227, 9.872], [2.076, 9.616, 0.56], [3.64, 0.606, 4.163]], "O": [[9.288, 3.94, 1.001], [8.656, 1.684, 6.289], [9.264, 5.31, 7.307], [0.056, 6.756, 4.518], [4.552, 0.092, 9.012], [6.655, 4.419, 6.951], [7.017, 2.813, 1.529], [9.701, 9.198, 3.578], [4.901, 8.041, 0.643], [7.514, 7.949, 4.448], [5.065, 7.916, 7.697], [7.564, 9.392, 1.774], [0.964, 9.356, 8.079], [4.65, 5.706, 5.671], [2.768, 8.115, 3.222], [2.051, 4.616, 0.464], [0.788, 6.358, 1.895], [3.19, 1.383, 6.901], [1.613, 6.502, 6.635], [7.441, 6.912, 1.365], [4.53, 5.639, 9.514], [5.026, 8.242, 4.785], [6.993, 8.801, 9.29], [1.887, 7.181, 9.259], [5.938, 2.179, 5.916], [3.796, 3.825, 7.271], [1.25, 1.496, 5.016], [6.944, 9.75, 6.514], [0.168, 4.047, 4.972], [9.371, 1.678, 2.234], [2.1, 2.639, 2.085], [7.347, 6.966, 6.891], [4.391, 3.639, 1.439], [8.618, 1.585, 9.598], [1.223, 3.04, 7.381], [7.243, 0.953, 4.064], [4.704, 3.653, 4.298], [4.074, 0.849, 1.566], [7.672, 5.467, 9.164], [4.978, 6.048, 2.621], [9.509, 8.604, 6.176], [2.442, 5.454, 3.656]], "Si": [[5.339, 8.641, 9.144], [9.079, 8.146, 4.695], [7.157, 1.219, 5.705], [3.563, 8.876, 4.508], [1.132, 8.64, 9.553], [8.528, 2.472, 0.98], [7.629, 5.525, 7.533], [2.763, 2.661, 7.79], [3.422, 0.636, 0.093], [7.963, 8.265, 0.616], [2.944, 3.295, 0.8], [2.624, 0.774, 5.549]], "Y": [[3.681, 6.085, 7.568], [1.843, 0.544, 2.619], [9.908, 5.735, 9.756], [3.229, 6.521, 1.029], [6.175, 4.935, 0.762], [8.672, 0.006, 8.094], [6.012, 7.94, 2.732], [5.232, 2.077, 2.948], [0.726, 4.137, 2.737]]}}, "run_times": ["a learned potential's quench at 7 K/ps in LAMMPS, 4 melts to a run, 4 runs (401 atoms): 3,252 to 3,910 s each on 4 vCPUs (AMD EPYC, Intel Xeon).", "a learned potential's quench of 6 small cells in LAMMPS (79 atoms): 222 s on 4 vCPUs (AMD EPYC).", "r²SCAN relaxation, 6 runs (76 to 81 atoms): 20 to 32 s each on 16 vCPUs (AMD EPYC, Intel Xeon).", "r²SCAN single point, 6 runs (76 to 81 atoms): 5 to 27 s each on 16 vCPUs (AMD EPYC, Intel Xeon).", "HSE06 single point, 6 runs (76 to 81 atoms): 13 to 36 s each on 16 vCPUs (AMD EPYC, Intel Xeon)."]}